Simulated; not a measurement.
{"series": "Thermal ALD on Ir(111) with CH3OH", "what_changes": "the metal's precursor", "about": "These values are gathered from the members' own records, and the series may have further members that aren't given here. A pair of members is compared in the methods that have both. The methods disagree on it if two put it in opposite orders, each by more than any stated margin, and it's otherwise too close to tell if one is within that margin. Signs are counted likewise. A percentage is null where the mean size is within the margin. Agreement between methods doesn't show that they're right.", "quantities": [{"quantity": "the lowest temperature at which the film grows, limited or not, in K", "methods_and_checks": ["Our own mean-field simulations of thermal ALD on one face of the film, every 25 °C from 50 to 650 °C, with rate constants from plane-wave DFT: rev-vdW-DF2's structures and vibrations, and each functional's single points. Doses are 10 Pa of the precursor for 2 s and 100 Pa of each co-reactant for 10 s. optB88-vdW is close kin to rev-vdW-DF2, and RPBE has no dispersion, which can give a molecule a false barrier to landing. The model has only the film's own surface and buries free carbon only where a quantity says so, so it can miss the decomposition that ends a real window. It assumes that by-products never return, so that an uphill cycle can run, that a dose of Si or B limits itself, and that just one layer of a compound film can react in a cycle, and mixes freely. It also assumes that H and a co-reactant's own species don't crowd the precursor's, though in DFT's layers they do. Many windows rest on that, so a note gives rev-vdW-DF2's value with shared crowding where it differs. Each cycle has its own list of steps, whose choice can change a carbon-bearing precursor's growth hundreds of times, and decide whether there is any. A full layer can jam, since a step's products need their whole size in it, which can give a false lack of growth. Growth can be very sensitive to those sizes: making one residue 7% smaller cut one cycle's a hundredfold, and giving fragments that differ only in H their own sizes, in place of one, moved some onsets by over 200 K, in several functionals alike. Growth counts as the film's where it's near its composition, the precursor doesn't go on depositing with its residues, and no one foreign solid stays favoured, with over one atom a nm² of its foreign elements on the face, through all the doses (in unlimited growth, the precursor's) of the last cycle, or of most of the last ones where they swing. One usually is after some dose, so a real film may be impure. Growth doesn't count as self-limited where a longer dose of the precursor, or of a co-reactant with Al or Zn, was found to raise the deposit steeply, to several layers. All four functionals put every checked deposition from a halide, a carbonyl or RuO4 too far uphill, by about half of its enthalpy's mean size, so a lack of growth, or etching, may be false even where they agree. This model missed our pass mark against published processes (70% of each outcome right, and temperatures within 50 K, better than guessing their median and 75% in order). So did an earlier version, whose cases guided its changes. It ran at its own doses, on flat faces, and is fitted to no case, but wasn't built blind to any. Growth counted, self-limited or not, at any temperature that the paper tried, unless one foreign solid stayed favoured. The figures are rev-vdW-DF2's. Its new cases are too few for a pass. Of 6 processes that grew the metal, it grew it in 3, but all of those are just old cases with one more dose. In 6 that grew an oxide or a nitride, it grew no metal, but nothing else either. For 7 precursors, its temperatures of decomposition were a mean 219 K from the published ones (42% of the absolute temperature; +162 K with its sign), or 120 K (23%; +40 K) if their carbon can become graphite, against 85 K for guessing their median. Many of the published ones are only upper bounds, and one is disputed. On the old cases, which are no test of the changes, it grew the metal in 19 of the 24 that did (RPBE in 4, and rev-vdW-DF2 in 2 if every adsorbate crowds every other), and wrongly in 3 of the 11 that didn't. It was off by 78 K (16%; +58 K) in 18 lowest reported temperatures of growth, against 47 K for guessing, and by 267 K (50%; +255 K) in 8 of decomposition, or 126 K (24%; +37 K) with graphite, against 86 K. Temperatures outside 50 to 650 °C count as those ends, and without graphite 9 of the 15 precursors didn't decompose below 650 °C. Most of the processes that grew the metal burn the ligands of Ru, Rh or Ir, and none confirms the model's growth from a chloride, or of a silicide or an aluminide. The model also missed our pass mark on published processes for Co, Cu, Ni, Pt, W and four nitrides, with no silicide or aluminide among them. They were listed beforehand, but the model was then changed after runs on closely related cycles, and a few weren't calculated. In rev-vdW-DF2 it grew the metal in 13 of 15 that did (7 if every adsorbate crowds every other, and 4 in RPBE), though two of those were only a Cu precursor's own decomposition. The count stayed at 13 until more of nitrogen's steps were added, which made it 14, but that came after these results had been seen, so the gain is no test. It grew the metal in just 2 of 12 more that had been set aside as poorer tests. It grew a conducting nitride in 2 of 10 that did, and only from 450 °C. Of 28 that gave an oxide, another nitride or nothing, it wrongly grew the conductor in 11 (4 with that crowding), and nothing in 14. With O₂ or O₃ as the only co-reactant, all 12 processes of Co, Cu, Ni and W really gave oxides, but it gave the metal in 7. It was off by a mean 122 K (23% of the absolute temperature; +89 K with its sign) in 11 lowest reported temperatures of growth, most of all on the nitrides, against 79 K for guessing their median. In 11 temperatures of decomposition, many only bounds and none on Cu or Ni, it was off by 264 K (51%; +264 K), or 135 K (26%; +84 K) with graphite, against 66 K. Those figures count as 650 °C the 2 that didn't grow below that, and the 7 that didn't decompose (1 with graphite)."], "members": [{"member": "Ir(C2H4)2(acac)", "note": "None up to 923 K in rev-vdW-DF2, r²SCAN+rVV10, optB88-vdW and RPBE. The cycles already deposit from 598 K in rev-vdW-DF2 (solid C), 623 K in r²SCAN+rVV10 (solid C) and 573 K in optB88-vdW (solid C), and only the favouring of that solid keeps this from counting. How much of it would form wasn't calculated. The precursor's carbon has no sink in the model's main runs, so any that stays shuts the face, and limits the growth by assumption. A lack of deposition by the precursor alone, or a window's upper end, is therefore no sign that it's stable. In the other limit, if its carbon can also become graphite with no barrier, which may be too easy, the precursor alone first goes on depositing at 150 °C in rev-vdW-DF2. Only bare C atoms and chains become graphite, so any other fragments can jam the face, and delay that by over 100 K."}, {"member": "Ir(C2H4)2Cp", "note": "None up to 923 K in rev-vdW-DF2, r²SCAN+rVV10, optB88-vdW and RPBE. The cycles already deposit from 898 K in optB88-vdW (solid C), and only the favouring of that solid keeps this from counting. How much of it would form wasn't calculated. The precursor's carbon has no sink in the model's main runs, so any that stays shuts the face, and limits the growth by assumption. A lack of deposition by the precursor alone, or a window's upper end, is therefore no sign that it's stable. In the other limit, if its carbon can also become graphite with no barrier, which may be too easy, the precursor alone first goes on depositing at 400 °C in rev-vdW-DF2. Only bare C atoms and chains become graphite, so any other fragments can jam the face, and delay that by over 100 K."}, {"member": "Ir(CH2CHCH2)(CO)3", "note": "None up to 923 K in rev-vdW-DF2, r²SCAN+rVV10, optB88-vdW and RPBE. The cycles already deposit from 348 K in rev-vdW-DF2 (solid C), 398 K in r²SCAN+rVV10 (solid C), 348 K in optB88-vdW (solid C) and 448 K in RPBE (solid C), and only the favouring of that solid keeps this from counting. How much of it would form wasn't calculated. The precursor's carbon has no sink in the model's main runs, so any that stays shuts the face, and limits the growth by assumption. A lack of deposition by the precursor alone, or a window's upper end, is therefore no sign that it's stable. In the other limit, if its carbon can also become graphite with no barrier, which may be too easy, the precursor alone first goes on depositing at 75 °C in rev-vdW-DF2. Only bare C atoms and chains become graphite, so any other fragments can jam the face, and delay that by over 100 K. "}, {"member": "Ir(CH2CHCH2)3", "note": "None up to 923 K in rev-vdW-DF2, r²SCAN+rVV10, optB88-vdW and RPBE. The cycles already deposit from 648 K in rev-vdW-DF2 (solid C), 573 K in r²SCAN+rVV10 (solid C) and 623 K in optB88-vdW (solid C), and only the favouring of that solid keeps this from counting. How much of it would form wasn't calculated. As the precursor lands, a ligand already lets go of much of its hold on the metal, so its binding includes that, and its first barriers aren't those of the whole molecule. Whether a search finds such a form is partly chance, and can make similar precursors' binding differ by over 2 eV. The precursor's carbon has no sink in the model's main runs, so any that stays shuts the face, and limits the growth by assumption. A lack of deposition by the precursor alone, or a window's upper end, is therefore no sign that it's stable. In the other limit, if its carbon can also become graphite with no barrier, which may be too easy, the precursor alone first goes on depositing at 200 °C in rev-vdW-DF2. Only bare C atoms and chains become graphite, so any other fragments can jam the face, and delay that by over 100 K."}, {"member": "Ir(CH2CHCHCH2)Cp", "note": "None up to 923 K in rev-vdW-DF2, r²SCAN+rVV10, optB88-vdW and RPBE. The cycles already deposit from 798 K in rev-vdW-DF2 (solid C), 848 K in r²SCAN+rVV10 (solid C) and 748 K in optB88-vdW (solid C), and only the favouring of that solid keeps this from counting. How much of it would form wasn't calculated. The precursor's carbon has no sink in the model's main runs, so any that stays shuts the face, and limits the growth by assumption. A lack of deposition by the precursor alone, or a window's upper end, is therefore no sign that it's stable. In the other limit, if its carbon can also become graphite with no barrier, which may be too easy, the precursor alone first goes on depositing at 475 °C in rev-vdW-DF2. Only bare C atoms and chains become graphite, so any other fragments can jam the face, and delay that by over 100 K."}, {"member": "Ir(EtCp)(CO)2", "note": "None up to 923 K in rev-vdW-DF2, r²SCAN+rVV10, optB88-vdW and RPBE. The cycles already deposit from 498 K in rev-vdW-DF2 (solid C), 898 K in r²SCAN+rVV10 (solid C), 473 K in optB88-vdW (solid C) and 573 K in RPBE (solid C), and only the favouring of that solid keeps this from counting. How much of it would form wasn't calculated. At 550 to 575 °C in rev-vdW-DF2 the deposit rises in step with the precursor's dose, though the precursor alone deposits almost nothing. That run has only the shared steps, and may crowd the precursor's own O, N or Si differently, so either result may be false. As the precursor lands, a ligand already lets go of much of its hold on the metal, so its binding includes that, and its first barriers aren't those of the whole molecule. Whether a search finds such a form is partly chance, and can make similar precursors' binding differ by over 2 eV. The precursor's carbon has no sink in the model's main runs, so any that stays shuts the face, and limits the growth by assumption. A lack of deposition by the precursor alone, or a window's upper end, is therefore no sign that it's stable. In the other limit, if its carbon can also become graphite with no barrier, which may be too easy, the precursor alone first goes on depositing at 225 °C in rev-vdW-DF2. Only bare C atoms and chains become graphite, so any other fragments can jam the face, and delay that by over 100 K. Growth counts as self-limited at 300 to 325 and 525 °C in rev-vdW-DF2; 325 to 350 °C in optB88-vdW, though it's unlimited at a lower temperature. Only thresholds tell the two apart, so it may still rise in step with the dose. "}, {"member": "Ir(EtCp)(chd)", "note": "None up to 923 K in rev-vdW-DF2, r²SCAN+rVV10, optB88-vdW and RPBE. The precursor's carbon has no sink in the model's main runs, so any that stays shuts the face, and limits the growth by assumption. A lack of deposition by the precursor alone, or a window's upper end, is therefore no sign that it's stable. In the other limit, if its carbon can also become graphite with no barrier, which may be too easy, the precursor alone first goes on depositing at 350 °C in rev-vdW-DF2. Only bare C atoms and chains become graphite, so any other fragments can jam the face, and delay that by over 100 K."}, {"member": "Ir(EtCp)(cod)", "note": "None up to 923 K in rev-vdW-DF2, r²SCAN+rVV10, optB88-vdW and RPBE. The precursor's carbon has no sink in the model's main runs, so any that stays shuts the face, and limits the growth by assumption. A lack of deposition by the precursor alone, or a window's upper end, is therefore no sign that it's stable. In the other limit, if its carbon can also become graphite with no barrier, which may be too easy, the precursor alone first goes on depositing at 350 °C in rev-vdW-DF2. Only bare C atoms and chains become graphite, so any other fragments can jam the face, and delay that by over 100 K."}, {"member": "Ir(Me-amd)(CO)2", "note": "None up to 923 K in rev-vdW-DF2, r²SCAN+rVV10, optB88-vdW and RPBE. The cycles already deposit from 448 K in rev-vdW-DF2 (solid C), 548 K in r²SCAN+rVV10 (solid C), 448 K in optB88-vdW (solid C) and 473 K in RPBE (solid C), and only the favouring of that solid keeps this from counting. How much of it would form wasn't calculated. The precursor's carbon has no sink in the model's main runs, so any that stays shuts the face, and limits the growth by assumption. A lack of deposition by the precursor alone, or a window's upper end, is therefore no sign that it's stable. In the other limit, if its carbon can also become graphite with no barrier, which may be too easy, the precursor alone first goes on depositing at 175 °C in rev-vdW-DF2. Only bare C atoms and chains become graphite, so any other fragments can jam the face, and delay that by over 100 K."}, {"member": "Ir(MeCp)(chd)", "note": "None up to 923 K in rev-vdW-DF2, r²SCAN+rVV10, optB88-vdW and RPBE. The precursor's carbon has no sink in the model's main runs, so any that stays shuts the face, and limits the growth by assumption. A lack of deposition by the precursor alone, or a window's upper end, is therefore no sign that it's stable. In the other limit, if its carbon can also become graphite with no barrier, which may be too easy, the precursor alone first goes on depositing at 425 °C in rev-vdW-DF2. Only bare C atoms and chains become graphite, so any other fragments can jam the face, and delay that by over 100 K."}, {"member": "Ir(MeCp)(cod)", "note": "None up to 923 K in rev-vdW-DF2, r²SCAN+rVV10, optB88-vdW and RPBE. The precursor's carbon has no sink in the model's main runs, so any that stays shuts the face, and limits the growth by assumption. A lack of deposition by the precursor alone, or a window's upper end, is therefore no sign that it's stable. In the other limit, if its carbon can also become graphite with no barrier, which may be too easy, the precursor alone first goes on depositing at 400 °C in rev-vdW-DF2. Only bare C atoms and chains become graphite, so any other fragments can jam the face, and delay that by over 100 K."}, {"member": "Ir(acac)(CO)2", "note": "None up to 923 K in rev-vdW-DF2, r²SCAN+rVV10, optB88-vdW and RPBE. The cycles already deposit from 548 K in rev-vdW-DF2 (solid C), 573 K in r²SCAN+rVV10 (solid C) and 548 K in optB88-vdW (solid C), and only the favouring of that solid keeps this from counting. How much of it would form wasn't calculated. The precursor's carbon has no sink in the model's main runs, so any that stays shuts the face, and limits the growth by assumption. A lack of deposition by the precursor alone, or a window's upper end, is therefore no sign that it's stable. In the other limit, if its carbon can also become graphite with no barrier, which may be too easy, the precursor alone first goes on depositing at 175 °C in rev-vdW-DF2. Only bare C atoms and chains become graphite, so any other fragments can jam the face, and delay that by over 100 K."}, {"member": "Ir(acac)3", "note": "None up to 923 K in rev-vdW-DF2, r²SCAN+rVV10, optB88-vdW and RPBE. The precursor's carbon has no sink in the model's main runs, so any that stays shuts the face, and limits the growth by assumption. A lack of deposition by the precursor alone, or a window's upper end, is therefore no sign that it's stable. In the other limit, if its carbon can also become graphite with no barrier, which may be too easy, the precursor alone first goes on depositing at 225 °C in rev-vdW-DF2. Only bare C atoms and chains become graphite, so any other fragments can jam the face, and delay that by over 100 K."}, {"member": "Ir(cod)Cp", "note": "None up to 923 K in rev-vdW-DF2, r²SCAN+rVV10, optB88-vdW and RPBE. The cycles already deposit from 923 K in optB88-vdW (solid C), and only the favouring of that solid keeps this from counting. How much of it would form wasn't calculated. The precursor's carbon has no sink in the model's main runs, so any that stays shuts the face, and limits the growth by assumption. A lack of deposition by the precursor alone, or a window's upper end, is therefore no sign that it's stable. In the other limit, if its carbon can also become graphite with no barrier, which may be too easy, the precursor alone first goes on depositing at 450 °C in rev-vdW-DF2. Only bare C atoms and chains become graphite, so any other fragments can jam the face, and delay that by over 100 K."}, {"member": "Ir(hfac)(CO)2", "note": "None up to 923 K in rev-vdW-DF2, r²SCAN+rVV10, optB88-vdW and RPBE. The cycles already deposit from 823 K in rev-vdW-DF2 (solid C), 873 K in r²SCAN+rVV10 (solid C) and 823 K in optB88-vdW (solid C), and only the favouring of that solid keeps this from counting. How much of it would form wasn't calculated. The precursor's carbon has no sink in the model's main runs, so any that stays shuts the face, and limits the growth by assumption. A lack of deposition by the precursor alone, or a window's upper end, is therefore no sign that it's stable. In the other limit, if its carbon can also become graphite with no barrier, which may be too easy, the precursor alone still stops up to 650 °C in rev-vdW-DF2. Other residues, or fragments that don't reach bare C, can still shut the face, so that is no sign of stability either."}, {"member": "IrCl(CO)3", "note": "The precursor's carbon has no sink in the model's main runs, so any that stays shuts the face, and limits the growth by assumption. A lack of deposition by the precursor alone, or a window's upper end, is therefore no sign that it's stable. In the other limit, if its carbon can also become graphite with no barrier, which may be too easy, the precursor alone first goes on depositing at 200 °C in rev-vdW-DF2. Only bare C atoms and chains become graphite, so any other fragments can jam the face, and delay that by over 100 K. IrCl3 (which is assumed to be as volatile as IrI3) leaves as fast as its vapour pressure in the model allows at 525 to 625 °C in rev-vdW-DF2; 575 to 650 °C in r²SCAN+rVV10; 550 to 650 °C in optB88-vdW. That rate is an upper bound, and the pressure can be several powers of ten off, so any etching, onset or end of growth there is unsure. At 200 to 250 °C in rev-vdW-DF2; 250 to 300 °C in r²SCAN+rVV10; 200 to 250 °C in optB88-vdW the face grows under a layer of IrCl3*, whose volatility is assumed and whose size is rough, so that growth may be false.", "rev-vdW-DF2": 473.0, "r²SCAN+rVV10": 523.0, "optB88-vdW": 473.0, "RPBE": 473.0}, {"member": "IrCl3", "note": "In rev-vdW-DF2, if it is as volatile as IrI3, IrCl3's dose is over 10,000 times its vapour pressure at 50 to 600 °C, so it would probably just condense there. The model doesn't let it, so any growth there may be false.", "rev-vdW-DF2": 473.0, "r²SCAN+rVV10": 548.0, "optB88-vdW": 498.0, "RPBE": 473.0}, {"member": "IrCp(CO)2", "note": "None up to 923 K in rev-vdW-DF2, r²SCAN+rVV10, optB88-vdW and RPBE. The cycles already deposit from 898 K in optB88-vdW (solid C) and 848 K in RPBE (solid C), and only the favouring of that solid keeps this from counting. How much of it would form wasn't calculated. As the precursor lands, a ligand already lets go of much of its hold on the metal, so its binding includes that, and its first barriers aren't those of the whole molecule. Whether a search finds such a form is partly chance, and can make similar precursors' binding differ by over 2 eV. The precursor's carbon has no sink in the model's main runs, so any that stays shuts the face, and limits the growth by assumption. A lack of deposition by the precursor alone, or a window's upper end, is therefore no sign that it's stable. In the other limit, if its carbon can also become graphite with no barrier, which may be too easy, the precursor alone first goes on depositing at 450 °C in rev-vdW-DF2. Only bare C atoms and chains become graphite, so any other fragments can jam the face, and delay that by over 100 K."}, {"member": "IrF6", "note": "None up to 923 K in rev-vdW-DF2, r²SCAN+rVV10, optB88-vdW and RPBE. The cycles already deposit from 823 K in rev-vdW-DF2 (solid C), 898 K in r²SCAN+rVV10 (solid C) and 798 K in optB88-vdW (solid C), and only the favouring of that solid keeps this from counting. How much of it would form wasn't calculated. IrF4 leaves as fast as its vapour pressure in the model allows at 50 °C in optB88-vdW. That rate is an upper bound, and the pressure can be several powers of ten off, so any etching, onset or end of growth there is unsure. Up to 400 °C the film is etched as IrF4 in only some functionals (350 to 400 °C in RPBE), so that may be their error. Whether the film grows up to 400 °C in rev-vdW-DF2 is reversed if a metal atom can join or leave the film with one halogen, as at a kink."}, {"member": "IrH(CO)4", "note": "None up to 923 K in rev-vdW-DF2, r²SCAN+rVV10 and optB88-vdW. With shared crowding, 348 K. The cycles already deposit from 348 K in rev-vdW-DF2 (solid C), 373 K in r²SCAN+rVV10 (solid C), 348 K in optB88-vdW (solid C) and 348 K in RPBE (solid C), and only the favouring of that solid keeps this from counting. How much of it would form wasn't calculated. The precursor's carbon has no sink in the model's main runs, so any that stays shuts the face, and limits the growth by assumption. A lack of deposition by the precursor alone, or a window's upper end, is therefore no sign that it's stable. In the other limit, if its carbon can also become graphite with no barrier, which may be too easy, the precursor alone first goes on depositing at 75 °C in rev-vdW-DF2. Only bare C atoms and chains become graphite, so any other fragments can jam the face, and delay that by over 100 K.", "RPBE": 873.0}, {"member": "IrH(PF3)4", "note": "None up to 923 K in rev-vdW-DF2, optB88-vdW and RPBE. The cycles already deposit from 398 K in r²SCAN+rVV10 (solid C), and only the favouring of that solid keeps this from counting. How much of it would form wasn't calculated. Growth counts as self-limited at 400 to 425 °C in r²SCAN+rVV10, though it's unlimited at a lower temperature. Only thresholds tell the two apart, so it may still rise in step with the dose.", "r²SCAN+rVV10": 748.0}], "agreement": {"margin": 25.0, "all methods but RPBE": {"on_each_member's_sign": {"agree": 2, "disagree": 0}, "on_each_pair's_order": {"agree": 0, "disagree": 0, "too_close_to_tell": 1}}, "all methods": {"on_each_member's_sign": {"agree": 2, "disagree": 0}, "on_each_pair's_order": {"agree": 0, "disagree": 0, "too_close_to_tell": 1}}, "rev-vdW-DF2 against r²SCAN+rVV10": {"on_each_member's_sign": {"agree": 2, "disagree": 0}, "on_each_pair's_order": {"agree": 0, "disagree": 0, "too_close_to_tell": 1}, "mean_difference": -62.5, "mean_absolute_difference_as_percent_of_the_mean_size": 11.7, "mean_absolute_difference_in_changes_between_members_as_percent_of_their_mean_size": null}, "optB88-vdW against r²SCAN+rVV10": {"on_each_member's_sign": {"agree": 2, "disagree": 0}, "on_each_pair's_order": {"agree": 0, "disagree": 0, "too_close_to_tell": 1}, "mean_difference": -50.0, "mean_absolute_difference_as_percent_of_the_mean_size": 9.3, "mean_absolute_difference_in_changes_between_members_as_percent_of_their_mean_size": null}, "RPBE against r²SCAN+rVV10": {"on_each_member's_sign": {"agree": 2, "disagree": 0}, "on_each_pair's_order": {"agree": 0, "disagree": 0, "too_close_to_tell": 1}, "mean_difference": -62.5, "mean_absolute_difference_as_percent_of_the_mean_size": 11.7, "mean_absolute_difference_in_changes_between_members_as_percent_of_their_mean_size": null}}}, {"quantity": "the lowest temperature at which the precursor by itself goes on depositing its metal, or a carbide, nitride, oxide or phosphide of it, in K", "methods_and_checks": ["Our own mean-field simulations of thermal ALD on one face of the film, every 25 °C from 50 to 650 °C, with rate constants from plane-wave DFT: rev-vdW-DF2's structures and vibrations, and each functional's single points. Doses are 10 Pa of the precursor for 2 s and 100 Pa of each co-reactant for 10 s. optB88-vdW is close kin to rev-vdW-DF2, and RPBE has no dispersion, which can give a molecule a false barrier to landing. The model has only the film's own surface and buries free carbon only where a quantity says so, so it can miss the decomposition that ends a real window. It assumes that by-products never return, so that an uphill cycle can run, that a dose of Si or B limits itself, and that just one layer of a compound film can react in a cycle, and mixes freely. It also assumes that H and a co-reactant's own species don't crowd the precursor's, though in DFT's layers they do. Many windows rest on that, so a note gives rev-vdW-DF2's value with shared crowding where it differs. Each cycle has its own list of steps, whose choice can change a carbon-bearing precursor's growth hundreds of times, and decide whether there is any. A full layer can jam, since a step's products need their whole size in it, which can give a false lack of growth. Growth can be very sensitive to those sizes: making one residue 7% smaller cut one cycle's a hundredfold, and giving fragments that differ only in H their own sizes, in place of one, moved some onsets by over 200 K, in several functionals alike. Growth counts as the film's where it's near its composition, the precursor doesn't go on depositing with its residues, and no one foreign solid stays favoured, with over one atom a nm² of its foreign elements on the face, through all the doses (in unlimited growth, the precursor's) of the last cycle, or of most of the last ones where they swing. One usually is after some dose, so a real film may be impure. Growth doesn't count as self-limited where a longer dose of the precursor, or of a co-reactant with Al or Zn, was found to raise the deposit steeply, to several layers. All four functionals put every checked deposition from a halide, a carbonyl or RuO4 too far uphill, by about half of its enthalpy's mean size, so a lack of growth, or etching, may be false even where they agree. This model missed our pass mark against published processes (70% of each outcome right, and temperatures within 50 K, better than guessing their median and 75% in order). So did an earlier version, whose cases guided its changes. It ran at its own doses, on flat faces, and is fitted to no case, but wasn't built blind to any. Growth counted, self-limited or not, at any temperature that the paper tried, unless one foreign solid stayed favoured. The figures are rev-vdW-DF2's. Its new cases are too few for a pass. Of 6 processes that grew the metal, it grew it in 3, but all of those are just old cases with one more dose. In 6 that grew an oxide or a nitride, it grew no metal, but nothing else either. For 7 precursors, its temperatures of decomposition were a mean 219 K from the published ones (42% of the absolute temperature; +162 K with its sign), or 120 K (23%; +40 K) if their carbon can become graphite, against 85 K for guessing their median. Many of the published ones are only upper bounds, and one is disputed. On the old cases, which are no test of the changes, it grew the metal in 19 of the 24 that did (RPBE in 4, and rev-vdW-DF2 in 2 if every adsorbate crowds every other), and wrongly in 3 of the 11 that didn't. It was off by 78 K (16%; +58 K) in 18 lowest reported temperatures of growth, against 47 K for guessing, and by 267 K (50%; +255 K) in 8 of decomposition, or 126 K (24%; +37 K) with graphite, against 86 K. Temperatures outside 50 to 650 °C count as those ends, and without graphite 9 of the 15 precursors didn't decompose below 650 °C. Most of the processes that grew the metal burn the ligands of Ru, Rh or Ir, and none confirms the model's growth from a chloride, or of a silicide or an aluminide. The model also missed our pass mark on published processes for Co, Cu, Ni, Pt, W and four nitrides, with no silicide or aluminide among them. They were listed beforehand, but the model was then changed after runs on closely related cycles, and a few weren't calculated. In rev-vdW-DF2 it grew the metal in 13 of 15 that did (7 if every adsorbate crowds every other, and 4 in RPBE), though two of those were only a Cu precursor's own decomposition. The count stayed at 13 until more of nitrogen's steps were added, which made it 14, but that came after these results had been seen, so the gain is no test. It grew the metal in just 2 of 12 more that had been set aside as poorer tests. It grew a conducting nitride in 2 of 10 that did, and only from 450 °C. Of 28 that gave an oxide, another nitride or nothing, it wrongly grew the conductor in 11 (4 with that crowding), and nothing in 14. With O₂ or O₃ as the only co-reactant, all 12 processes of Co, Cu, Ni and W really gave oxides, but it gave the metal in 7. It was off by a mean 122 K (23% of the absolute temperature; +89 K with its sign) in 11 lowest reported temperatures of growth, most of all on the nitrides, against 79 K for guessing their median. In 11 temperatures of decomposition, many only bounds and none on Cu or Ni, it was off by 264 K (51%; +264 K), or 135 K (26%; +84 K) with graphite, against 66 K. Those figures count as 650 °C the 2 that didn't grow below that, and the 7 that didn't decompose (1 with graphite)."], "members": [{"member": "Ir(C2H4)2(acac)", "note": "No temperature can be given in RPBE. The precursor's carbon has no sink in the model's main runs, so any that stays shuts the face, and limits the growth by assumption. A lack of deposition by the precursor alone, or a window's upper end, is therefore no sign that it's stable. In the other limit, if its carbon can also become graphite with no barrier, which may be too easy, the precursor alone first goes on depositing at 150 °C in rev-vdW-DF2. Only bare C atoms and chains become graphite, so any other fragments can jam the face, and delay that by over 100 K.", "rev-vdW-DF2": 623.0, "r²SCAN+rVV10": 648.0, "optB88-vdW": 598.0}, {"member": "Ir(C2H4)2Cp", "note": "No temperature can be given in rev-vdW-DF2, r²SCAN+rVV10, optB88-vdW and RPBE. The precursor's carbon has no sink in the model's main runs, so any that stays shuts the face, and limits the growth by assumption. A lack of deposition by the precursor alone, or a window's upper end, is therefore no sign that it's stable. In the other limit, if its carbon can also become graphite with no barrier, which may be too easy, the precursor alone first goes on depositing at 400 °C in rev-vdW-DF2. Only bare C atoms and chains become graphite, so any other fragments can jam the face, and delay that by over 100 K."}, {"member": "Ir(CH2CHCH2)(CO)3", "note": "With shared crowding, 373 K. The precursor's carbon has no sink in the model's main runs, so any that stays shuts the face, and limits the growth by assumption. A lack of deposition by the precursor alone, or a window's upper end, is therefore no sign that it's stable. In the other limit, if its carbon can also become graphite with no barrier, which may be too easy, the precursor alone first goes on depositing at 75 °C in rev-vdW-DF2. Only bare C atoms and chains become graphite, so any other fragments can jam the face, and delay that by over 100 K.", "rev-vdW-DF2": 348.0, "r²SCAN+rVV10": 373.0, "optB88-vdW": 348.0, "RPBE": 473.0}, {"member": "Ir(CH2CHCH2)3", "note": "No temperature can be given in RPBE. With shared crowding, 623 K. As the precursor lands, a ligand already lets go of much of its hold on the metal, so its binding includes that, and its first barriers aren't those of the whole molecule. Whether a search finds such a form is partly chance, and can make similar precursors' binding differ by over 2 eV. The precursor's carbon has no sink in the model's main runs, so any that stays shuts the face, and limits the growth by assumption. A lack of deposition by the precursor alone, or a window's upper end, is therefore no sign that it's stable. In the other limit, if its carbon can also become graphite with no barrier, which may be too easy, the precursor alone first goes on depositing at 200 °C in rev-vdW-DF2. Only bare C atoms and chains become graphite, so any other fragments can jam the face, and delay that by over 100 K.", "rev-vdW-DF2": 673.0, "r²SCAN+rVV10": 573.0, "optB88-vdW": 648.0}, {"member": "Ir(CH2CHCHCH2)Cp", "note": "No temperature can be given in RPBE. With shared crowding, 773 K. The precursor's carbon has no sink in the model's main runs, so any that stays shuts the face, and limits the growth by assumption. A lack of deposition by the precursor alone, or a window's upper end, is therefore no sign that it's stable. In the other limit, if its carbon can also become graphite with no barrier, which may be too easy, the precursor alone first goes on depositing at 475 °C in rev-vdW-DF2. Only bare C atoms and chains become graphite, so any other fragments can jam the face, and delay that by over 100 K.", "rev-vdW-DF2": 848.0, "r²SCAN+rVV10": 873.0, "optB88-vdW": 848.0}, {"member": "Ir(EtCp)(CO)2", "note": "No temperature can be given in r²SCAN+rVV10. With shared crowding, 373 K. At 550 to 575 °C in rev-vdW-DF2 the deposit rises in step with the precursor's dose, though the precursor alone deposits almost nothing. That run has only the shared steps, and may crowd the precursor's own O, N or Si differently, so either result may be false. As the precursor lands, a ligand already lets go of much of its hold on the metal, so its binding includes that, and its first barriers aren't those of the whole molecule. Whether a search finds such a form is partly chance, and can make similar precursors' binding differ by over 2 eV. The precursor's carbon has no sink in the model's main runs, so any that stays shuts the face, and limits the growth by assumption. A lack of deposition by the precursor alone, or a window's upper end, is therefore no sign that it's stable. In the other limit, if its carbon can also become graphite with no barrier, which may be too easy, the precursor alone first goes on depositing at 225 °C in rev-vdW-DF2. Only bare C atoms and chains become graphite, so any other fragments can jam the face, and delay that by over 100 K.", "rev-vdW-DF2": 523.0, "optB88-vdW": 473.0, "RPBE": 598.0}, {"member": "Ir(EtCp)(chd)", "note": "No temperature can be given in rev-vdW-DF2, r²SCAN+rVV10, optB88-vdW and RPBE. The precursor's carbon has no sink in the model's main runs, so any that stays shuts the face, and limits the growth by assumption. A lack of deposition by the precursor alone, or a window's upper end, is therefore no sign that it's stable. In the other limit, if its carbon can also become graphite with no barrier, which may be too easy, the precursor alone first goes on depositing at 350 °C in rev-vdW-DF2. Only bare C atoms and chains become graphite, so any other fragments can jam the face, and delay that by over 100 K."}, {"member": "Ir(EtCp)(cod)", "note": "No temperature can be given in rev-vdW-DF2, r²SCAN+rVV10, optB88-vdW and RPBE. The precursor's carbon has no sink in the model's main runs, so any that stays shuts the face, and limits the growth by assumption. A lack of deposition by the precursor alone, or a window's upper end, is therefore no sign that it's stable. In the other limit, if its carbon can also become graphite with no barrier, which may be too easy, the precursor alone first goes on depositing at 350 °C in rev-vdW-DF2. Only bare C atoms and chains become graphite, so any other fragments can jam the face, and delay that by over 100 K."}, {"member": "Ir(Me-amd)(CO)2", "note": "With shared crowding, 398 K. The precursor's carbon has no sink in the model's main runs, so any that stays shuts the face, and limits the growth by assumption. A lack of deposition by the precursor alone, or a window's upper end, is therefore no sign that it's stable. In the other limit, if its carbon can also become graphite with no barrier, which may be too easy, the precursor alone first goes on depositing at 175 °C in rev-vdW-DF2. Only bare C atoms and chains become graphite, so any other fragments can jam the face, and delay that by over 100 K.", "rev-vdW-DF2": 523.0, "r²SCAN+rVV10": 548.0, "optB88-vdW": 448.0, "RPBE": 473.0}, {"member": "Ir(MeCp)(chd)", "note": "No temperature can be given in rev-vdW-DF2, r²SCAN+rVV10, optB88-vdW and RPBE. The precursor's carbon has no sink in the model's main runs, so any that stays shuts the face, and limits the growth by assumption. A lack of deposition by the precursor alone, or a window's upper end, is therefore no sign that it's stable. In the other limit, if its carbon can also become graphite with no barrier, which may be too easy, the precursor alone first goes on depositing at 425 °C in rev-vdW-DF2. Only bare C atoms and chains become graphite, so any other fragments can jam the face, and delay that by over 100 K."}, {"member": "Ir(MeCp)(cod)", "note": "No temperature can be given in rev-vdW-DF2, r²SCAN+rVV10, optB88-vdW and RPBE. The precursor's carbon has no sink in the model's main runs, so any that stays shuts the face, and limits the growth by assumption. A lack of deposition by the precursor alone, or a window's upper end, is therefore no sign that it's stable. In the other limit, if its carbon can also become graphite with no barrier, which may be too easy, the precursor alone first goes on depositing at 400 °C in rev-vdW-DF2. Only bare C atoms and chains become graphite, so any other fragments can jam the face, and delay that by over 100 K."}, {"member": "Ir(acac)(CO)2", "note": "No temperature can be given in RPBE. The precursor's carbon has no sink in the model's main runs, so any that stays shuts the face, and limits the growth by assumption. A lack of deposition by the precursor alone, or a window's upper end, is therefore no sign that it's stable. In the other limit, if its carbon can also become graphite with no barrier, which may be too easy, the precursor alone first goes on depositing at 175 °C in rev-vdW-DF2. Only bare C atoms and chains become graphite, so any other fragments can jam the face, and delay that by over 100 K.", "rev-vdW-DF2": 573.0, "r²SCAN+rVV10": 598.0, "optB88-vdW": 573.0}, {"member": "Ir(acac)3", "note": "No temperature can be given in rev-vdW-DF2, r²SCAN+rVV10, optB88-vdW and RPBE. The precursor's carbon has no sink in the model's main runs, so any that stays shuts the face, and limits the growth by assumption. A lack of deposition by the precursor alone, or a window's upper end, is therefore no sign that it's stable. In the other limit, if its carbon can also become graphite with no barrier, which may be too easy, the precursor alone first goes on depositing at 225 °C in rev-vdW-DF2. Only bare C atoms and chains become graphite, so any other fragments can jam the face, and delay that by over 100 K."}, {"member": "Ir(cod)Cp", "note": "No temperature can be given in rev-vdW-DF2, r²SCAN+rVV10, optB88-vdW and RPBE. With shared crowding, 923 K. The precursor's carbon has no sink in the model's main runs, so any that stays shuts the face, and limits the growth by assumption. A lack of deposition by the precursor alone, or a window's upper end, is therefore no sign that it's stable. In the other limit, if its carbon can also become graphite with no barrier, which may be too easy, the precursor alone first goes on depositing at 450 °C in rev-vdW-DF2. Only bare C atoms and chains become graphite, so any other fragments can jam the face, and delay that by over 100 K."}, {"member": "Ir(hfac)(CO)2", "note": "No temperature can be given in rev-vdW-DF2, r²SCAN+rVV10, optB88-vdW and RPBE. The precursor's carbon has no sink in the model's main runs, so any that stays shuts the face, and limits the growth by assumption. A lack of deposition by the precursor alone, or a window's upper end, is therefore no sign that it's stable. In the other limit, if its carbon can also become graphite with no barrier, which may be too easy, the precursor alone still stops up to 650 °C in rev-vdW-DF2. Other residues, or fragments that don't reach bare C, can still shut the face, so that is no sign of stability either."}, {"member": "IrCl(CO)3", "note": "The precursor's carbon has no sink in the model's main runs, so any that stays shuts the face, and limits the growth by assumption. A lack of deposition by the precursor alone, or a window's upper end, is therefore no sign that it's stable. In the other limit, if its carbon can also become graphite with no barrier, which may be too easy, the precursor alone first goes on depositing at 200 °C in rev-vdW-DF2. Only bare C atoms and chains become graphite, so any other fragments can jam the face, and delay that by over 100 K. IrCl3 (which is assumed to be as volatile as IrI3) leaves as fast as its vapour pressure in the model allows at 525 to 600 °C in rev-vdW-DF2; 575 to 650 °C in r²SCAN+rVV10; 550 to 650 °C in optB88-vdW. That rate is an upper bound, and the pressure can be several powers of ten off, so any etching, onset or end of growth there is unsure.", "rev-vdW-DF2": 473.0, "r²SCAN+rVV10": 523.0, "optB88-vdW": 498.0, "RPBE": 498.0}, {"member": "IrCl3", "note": "In rev-vdW-DF2, if it is as volatile as IrI3, IrCl3's dose is over 10,000 times its vapour pressure at 50 to 600 °C, so it would probably just condense there. The model doesn't let it, so any growth there may be false.", "rev-vdW-DF2": 498.0, "r²SCAN+rVV10": 548.0, "optB88-vdW": 498.0, "RPBE": 498.0}, {"member": "IrCp(CO)2", "note": "No temperature can be given in rev-vdW-DF2, r²SCAN+rVV10, optB88-vdW and RPBE. As the precursor lands, a ligand already lets go of much of its hold on the metal, so its binding includes that, and its first barriers aren't those of the whole molecule. Whether a search finds such a form is partly chance, and can make similar precursors' binding differ by over 2 eV. The precursor's carbon has no sink in the model's main runs, so any that stays shuts the face, and limits the growth by assumption. A lack of deposition by the precursor alone, or a window's upper end, is therefore no sign that it's stable. In the other limit, if its carbon can also become graphite with no barrier, which may be too easy, the precursor alone first goes on depositing at 450 °C in rev-vdW-DF2. Only bare C atoms and chains become graphite, so any other fragments can jam the face, and delay that by over 100 K."}, {"member": "IrF6", "note": "None up to 923 K in rev-vdW-DF2, r²SCAN+rVV10, optB88-vdW and RPBE."}, {"member": "IrH(CO)4", "note": "With shared crowding, 373 K. The precursor's carbon has no sink in the model's main runs, so any that stays shuts the face, and limits the growth by assumption. A lack of deposition by the precursor alone, or a window's upper end, is therefore no sign that it's stable. In the other limit, if its carbon can also become graphite with no barrier, which may be too easy, the precursor alone first goes on depositing at 75 °C in rev-vdW-DF2. Only bare C atoms and chains become graphite, so any other fragments can jam the face, and delay that by over 100 K.", "rev-vdW-DF2": 348.0, "r²SCAN+rVV10": 373.0, "optB88-vdW": 348.0, "RPBE": 348.0}, {"member": "IrH(PF3)4", "note": "None up to 923 K in rev-vdW-DF2 and RPBE.", "r²SCAN+rVV10": 373.0, "optB88-vdW": 448.0}], "agreement": {"margin": 25.0, "all methods but RPBE": {"on_each_member's_sign": {"agree": 11, "disagree": 0}, "on_each_pair's_order": {"agree": 39, "disagree": 2, "too_close_to_tell": 13}}, "all methods": {"on_each_member's_sign": {"agree": 11, "disagree": 0}, "on_each_pair's_order": {"agree": 36, "disagree": 2, "too_close_to_tell": 16}}, "rev-vdW-DF2 against optB88-vdW": {"on_each_member's_sign": {"agree": 10, "disagree": 0}, "on_each_pair's_order": {"agree": 37, "disagree": 1, "too_close_to_tell": 7}, "mean_difference": 15.0, "mean_absolute_difference_as_percent_of_the_mean_size": 3.8, "mean_absolute_difference_in_changes_between_members_as_percent_of_their_mean_size": 19.0}, "r²SCAN+rVV10 against optB88-vdW": {"on_each_member's_sign": {"agree": 10, "disagree": 0}, "on_each_pair's_order": {"agree": 33, "disagree": 1, "too_close_to_tell": 11}, "mean_difference": 17.5, "mean_absolute_difference_as_percent_of_the_mean_size": 9.0, "mean_absolute_difference_in_changes_between_members_as_percent_of_their_mean_size": 33.3}, "RPBE against optB88-vdW": {"on_each_member's_sign": {"agree": 6, "disagree": 0}, "on_each_pair's_order": {"agree": 5, "disagree": 0, "too_close_to_tell": 10}, "mean_difference": 45.8, "mean_absolute_difference_as_percent_of_the_mean_size": 10.5, "mean_absolute_difference_in_changes_between_members_as_percent_of_their_mean_size": 83.7}}}, {"quantity": "the lowest temperature at which one dose of the precursor by itself leaves a C atom a nm² in broken ligands, in K", "methods_and_checks": ["Our own mean-field simulations of thermal ALD on one face of the film, every 25 °C from 50 to 650 °C, with rate constants from plane-wave DFT: rev-vdW-DF2's structures and vibrations, and each functional's single points. Doses are 10 Pa of the precursor for 2 s and 100 Pa of each co-reactant for 10 s. optB88-vdW is close kin to rev-vdW-DF2, and RPBE has no dispersion, which can give a molecule a false barrier to landing. The model has only the film's own surface and buries free carbon only where a quantity says so, so it can miss the decomposition that ends a real window. It assumes that by-products never return, so that an uphill cycle can run, that a dose of Si or B limits itself, and that just one layer of a compound film can react in a cycle, and mixes freely. It also assumes that H and a co-reactant's own species don't crowd the precursor's, though in DFT's layers they do. Many windows rest on that, so a note gives rev-vdW-DF2's value with shared crowding where it differs. Each cycle has its own list of steps, whose choice can change a carbon-bearing precursor's growth hundreds of times, and decide whether there is any. A full layer can jam, since a step's products need their whole size in it, which can give a false lack of growth. Growth can be very sensitive to those sizes: making one residue 7% smaller cut one cycle's a hundredfold, and giving fragments that differ only in H their own sizes, in place of one, moved some onsets by over 200 K, in several functionals alike. Growth counts as the film's where it's near its composition, the precursor doesn't go on depositing with its residues, and no one foreign solid stays favoured, with over one atom a nm² of its foreign elements on the face, through all the doses (in unlimited growth, the precursor's) of the last cycle, or of most of the last ones where they swing. One usually is after some dose, so a real film may be impure. Growth doesn't count as self-limited where a longer dose of the precursor, or of a co-reactant with Al or Zn, was found to raise the deposit steeply, to several layers. All four functionals put every checked deposition from a halide, a carbonyl or RuO4 too far uphill, by about half of its enthalpy's mean size, so a lack of growth, or etching, may be false even where they agree. This model missed our pass mark against published processes (70% of each outcome right, and temperatures within 50 K, better than guessing their median and 75% in order). So did an earlier version, whose cases guided its changes. It ran at its own doses, on flat faces, and is fitted to no case, but wasn't built blind to any. Growth counted, self-limited or not, at any temperature that the paper tried, unless one foreign solid stayed favoured. The figures are rev-vdW-DF2's. Its new cases are too few for a pass. Of 6 processes that grew the metal, it grew it in 3, but all of those are just old cases with one more dose. In 6 that grew an oxide or a nitride, it grew no metal, but nothing else either. For 7 precursors, its temperatures of decomposition were a mean 219 K from the published ones (42% of the absolute temperature; +162 K with its sign), or 120 K (23%; +40 K) if their carbon can become graphite, against 85 K for guessing their median. Many of the published ones are only upper bounds, and one is disputed. On the old cases, which are no test of the changes, it grew the metal in 19 of the 24 that did (RPBE in 4, and rev-vdW-DF2 in 2 if every adsorbate crowds every other), and wrongly in 3 of the 11 that didn't. It was off by 78 K (16%; +58 K) in 18 lowest reported temperatures of growth, against 47 K for guessing, and by 267 K (50%; +255 K) in 8 of decomposition, or 126 K (24%; +37 K) with graphite, against 86 K. Temperatures outside 50 to 650 °C count as those ends, and without graphite 9 of the 15 precursors didn't decompose below 650 °C. Most of the processes that grew the metal burn the ligands of Ru, Rh or Ir, and none confirms the model's growth from a chloride, or of a silicide or an aluminide. The model also missed our pass mark on published processes for Co, Cu, Ni, Pt, W and four nitrides, with no silicide or aluminide among them. They were listed beforehand, but the model was then changed after runs on closely related cycles, and a few weren't calculated. In rev-vdW-DF2 it grew the metal in 13 of 15 that did (7 if every adsorbate crowds every other, and 4 in RPBE), though two of those were only a Cu precursor's own decomposition. The count stayed at 13 until more of nitrogen's steps were added, which made it 14, but that came after these results had been seen, so the gain is no test. It grew the metal in just 2 of 12 more that had been set aside as poorer tests. It grew a conducting nitride in 2 of 10 that did, and only from 450 °C. Of 28 that gave an oxide, another nitride or nothing, it wrongly grew the conductor in 11 (4 with that crowding), and nothing in 14. With O₂ or O₃ as the only co-reactant, all 12 processes of Co, Cu, Ni and W really gave oxides, but it gave the metal in 7. It was off by a mean 122 K (23% of the absolute temperature; +89 K with its sign) in 11 lowest reported temperatures of growth, most of all on the nitrides, against 79 K for guessing their median. In 11 temperatures of decomposition, many only bounds and none on Cu or Ni, it was off by 264 K (51%; +264 K), or 135 K (26%; +84 K) with graphite, against 66 K. Those figures count as 650 °C the 2 that didn't grow below that, and the 7 that didn't decompose (1 with graphite)."], "members": [{"member": "Ir(C2H4)2(acac)", "note": "None up to 923 K in RPBE. Perhaps lower in rev-vdW-DF2, r²SCAN+rVV10 and optB88-vdW. The precursor's carbon has no sink in the model's main runs, so any that stays shuts the face, and limits the growth by assumption. A lack of deposition by the precursor alone, or a window's upper end, is therefore no sign that it's stable. In the other limit, if its carbon can also become graphite with no barrier, which may be too easy, the precursor alone first goes on depositing at 150 °C in rev-vdW-DF2. Only bare C atoms and chains become graphite, so any other fragments can jam the face, and delay that by over 100 K."}, {"member": "Ir(C2H4)2Cp", "note": "None up to 923 K in RPBE. Perhaps lower in rev-vdW-DF2, r²SCAN+rVV10 and optB88-vdW. The precursor's carbon has no sink in the model's main runs, so any that stays shuts the face, and limits the growth by assumption. A lack of deposition by the precursor alone, or a window's upper end, is therefore no sign that it's stable. In the other limit, if its carbon can also become graphite with no barrier, which may be too easy, the precursor alone first goes on depositing at 400 °C in rev-vdW-DF2. Only bare C atoms and chains become graphite, so any other fragments can jam the face, and delay that by over 100 K."}, {"member": "Ir(CH2CHCH2)(CO)3", "note": "Perhaps lower in rev-vdW-DF2, r²SCAN+rVV10 and optB88-vdW. With shared crowding, 398 K. The precursor's carbon has no sink in the model's main runs, so any that stays shuts the face, and limits the growth by assumption. A lack of deposition by the precursor alone, or a window's upper end, is therefore no sign that it's stable. In the other limit, if its carbon can also become graphite with no barrier, which may be too easy, the precursor alone first goes on depositing at 75 °C in rev-vdW-DF2. Only bare C atoms and chains become graphite, so any other fragments can jam the face, and delay that by over 100 K.", "RPBE": 498.0}, {"member": "Ir(CH2CHCH2)3", "note": "None up to 923 K in RPBE. Perhaps lower in rev-vdW-DF2, r²SCAN+rVV10 and optB88-vdW. As the precursor lands, a ligand already lets go of much of its hold on the metal, so its binding includes that, and its first barriers aren't those of the whole molecule. Whether a search finds such a form is partly chance, and can make similar precursors' binding differ by over 2 eV. The precursor's carbon has no sink in the model's main runs, so any that stays shuts the face, and limits the growth by assumption. A lack of deposition by the precursor alone, or a window's upper end, is therefore no sign that it's stable. In the other limit, if its carbon can also become graphite with no barrier, which may be too easy, the precursor alone first goes on depositing at 200 °C in rev-vdW-DF2. Only bare C atoms and chains become graphite, so any other fragments can jam the face, and delay that by over 100 K."}, {"member": "Ir(CH2CHCHCH2)Cp", "note": "None up to 923 K in RPBE. Perhaps lower in rev-vdW-DF2, r²SCAN+rVV10 and optB88-vdW. The precursor's carbon has no sink in the model's main runs, so any that stays shuts the face, and limits the growth by assumption. A lack of deposition by the precursor alone, or a window's upper end, is therefore no sign that it's stable. In the other limit, if its carbon can also become graphite with no barrier, which may be too easy, the precursor alone first goes on depositing at 475 °C in rev-vdW-DF2. Only bare C atoms and chains become graphite, so any other fragments can jam the face, and delay that by over 100 K."}, {"member": "Ir(EtCp)(CO)2", "note": "Perhaps lower in rev-vdW-DF2, r²SCAN+rVV10 and optB88-vdW. At 550 to 575 °C in rev-vdW-DF2 the deposit rises in step with the precursor's dose, though the precursor alone deposits almost nothing. That run has only the shared steps, and may crowd the precursor's own O, N or Si differently, so either result may be false. As the precursor lands, a ligand already lets go of much of its hold on the metal, so its binding includes that, and its first barriers aren't those of the whole molecule. Whether a search finds such a form is partly chance, and can make similar precursors' binding differ by over 2 eV. The precursor's carbon has no sink in the model's main runs, so any that stays shuts the face, and limits the growth by assumption. A lack of deposition by the precursor alone, or a window's upper end, is therefore no sign that it's stable. In the other limit, if its carbon can also become graphite with no barrier, which may be too easy, the precursor alone first goes on depositing at 225 °C in rev-vdW-DF2. Only bare C atoms and chains become graphite, so any other fragments can jam the face, and delay that by over 100 K.", "RPBE": 523.0}, {"member": "Ir(EtCp)(chd)", "note": "None up to 923 K in RPBE. Perhaps lower in rev-vdW-DF2, r²SCAN+rVV10 and optB88-vdW. The precursor's carbon has no sink in the model's main runs, so any that stays shuts the face, and limits the growth by assumption. A lack of deposition by the precursor alone, or a window's upper end, is therefore no sign that it's stable. In the other limit, if its carbon can also become graphite with no barrier, which may be too easy, the precursor alone first goes on depositing at 350 °C in rev-vdW-DF2. Only bare C atoms and chains become graphite, so any other fragments can jam the face, and delay that by over 100 K."}, {"member": "Ir(EtCp)(cod)", "note": "None up to 923 K in RPBE. Perhaps lower in rev-vdW-DF2, r²SCAN+rVV10 and optB88-vdW. The precursor's carbon has no sink in the model's main runs, so any that stays shuts the face, and limits the growth by assumption. A lack of deposition by the precursor alone, or a window's upper end, is therefore no sign that it's stable. In the other limit, if its carbon can also become graphite with no barrier, which may be too easy, the precursor alone first goes on depositing at 350 °C in rev-vdW-DF2. Only bare C atoms and chains become graphite, so any other fragments can jam the face, and delay that by over 100 K."}, {"member": "Ir(Me-amd)(CO)2", "note": "Perhaps lower in rev-vdW-DF2, r²SCAN+rVV10 and optB88-vdW. The precursor's carbon has no sink in the model's main runs, so any that stays shuts the face, and limits the growth by assumption. A lack of deposition by the precursor alone, or a window's upper end, is therefore no sign that it's stable. In the other limit, if its carbon can also become graphite with no barrier, which may be too easy, the precursor alone first goes on depositing at 175 °C in rev-vdW-DF2. Only bare C atoms and chains become graphite, so any other fragments can jam the face, and delay that by over 100 K.", "RPBE": 448.0}, {"member": "Ir(MeCp)(chd)", "note": "None up to 923 K in RPBE. Perhaps lower in rev-vdW-DF2, r²SCAN+rVV10 and optB88-vdW. The precursor's carbon has no sink in the model's main runs, so any that stays shuts the face, and limits the growth by assumption. A lack of deposition by the precursor alone, or a window's upper end, is therefore no sign that it's stable. In the other limit, if its carbon can also become graphite with no barrier, which may be too easy, the precursor alone first goes on depositing at 425 °C in rev-vdW-DF2. Only bare C atoms and chains become graphite, so any other fragments can jam the face, and delay that by over 100 K."}, {"member": "Ir(MeCp)(cod)", "note": "None up to 923 K in RPBE. Perhaps lower in rev-vdW-DF2, r²SCAN+rVV10 and optB88-vdW. The precursor's carbon has no sink in the model's main runs, so any that stays shuts the face, and limits the growth by assumption. A lack of deposition by the precursor alone, or a window's upper end, is therefore no sign that it's stable. In the other limit, if its carbon can also become graphite with no barrier, which may be too easy, the precursor alone first goes on depositing at 400 °C in rev-vdW-DF2. Only bare C atoms and chains become graphite, so any other fragments can jam the face, and delay that by over 100 K."}, {"member": "Ir(acac)(CO)2", "note": "None up to 923 K in RPBE. Perhaps lower in rev-vdW-DF2, r²SCAN+rVV10 and optB88-vdW. The precursor's carbon has no sink in the model's main runs, so any that stays shuts the face, and limits the growth by assumption. A lack of deposition by the precursor alone, or a window's upper end, is therefore no sign that it's stable. In the other limit, if its carbon can also become graphite with no barrier, which may be too easy, the precursor alone first goes on depositing at 175 °C in rev-vdW-DF2. Only bare C atoms and chains become graphite, so any other fragments can jam the face, and delay that by over 100 K."}, {"member": "Ir(acac)3", "note": "None up to 923 K in RPBE. Perhaps lower in rev-vdW-DF2, r²SCAN+rVV10 and optB88-vdW. The precursor's carbon has no sink in the model's main runs, so any that stays shuts the face, and limits the growth by assumption. A lack of deposition by the precursor alone, or a window's upper end, is therefore no sign that it's stable. In the other limit, if its carbon can also become graphite with no barrier, which may be too easy, the precursor alone first goes on depositing at 225 °C in rev-vdW-DF2. Only bare C atoms and chains become graphite, so any other fragments can jam the face, and delay that by over 100 K."}, {"member": "Ir(cod)Cp", "note": "None up to 923 K in RPBE. Perhaps lower in rev-vdW-DF2, r²SCAN+rVV10 and optB88-vdW. The precursor's carbon has no sink in the model's main runs, so any that stays shuts the face, and limits the growth by assumption. A lack of deposition by the precursor alone, or a window's upper end, is therefore no sign that it's stable. In the other limit, if its carbon can also become graphite with no barrier, which may be too easy, the precursor alone first goes on depositing at 450 °C in rev-vdW-DF2. Only bare C atoms and chains become graphite, so any other fragments can jam the face, and delay that by over 100 K."}, {"member": "Ir(hfac)(CO)2", "note": "None up to 923 K in RPBE. Perhaps lower in rev-vdW-DF2, r²SCAN+rVV10 and optB88-vdW. The precursor's carbon has no sink in the model's main runs, so any that stays shuts the face, and limits the growth by assumption. A lack of deposition by the precursor alone, or a window's upper end, is therefore no sign that it's stable. In the other limit, if its carbon can also become graphite with no barrier, which may be too easy, the precursor alone still stops up to 650 °C in rev-vdW-DF2. Other residues, or fragments that don't reach bare C, can still shut the face, so that is no sign of stability either."}, {"member": "IrCl(CO)3", "note": "None up to 923 K in rev-vdW-DF2, r²SCAN+rVV10, optB88-vdW and RPBE. The precursor's carbon has no sink in the model's main runs, so any that stays shuts the face, and limits the growth by assumption. A lack of deposition by the precursor alone, or a window's upper end, is therefore no sign that it's stable. In the other limit, if its carbon can also become graphite with no barrier, which may be too easy, the precursor alone first goes on depositing at 200 °C in rev-vdW-DF2. Only bare C atoms and chains become graphite, so any other fragments can jam the face, and delay that by over 100 K. IrCl3 (which is assumed to be as volatile as IrI3) leaves as fast as its vapour pressure in the model allows at 525 to 600 °C in rev-vdW-DF2; 575 to 650 °C in r²SCAN+rVV10; 550 to 650 °C in optB88-vdW. That rate is an upper bound, and the pressure can be several powers of ten off, so any etching, onset or end of growth there is unsure."}, {"member": "IrCp(CO)2", "note": "Perhaps lower in rev-vdW-DF2, r²SCAN+rVV10 and optB88-vdW. With shared crowding, 373 K. As the precursor lands, a ligand already lets go of much of its hold on the metal, so its binding includes that, and its first barriers aren't those of the whole molecule. Whether a search finds such a form is partly chance, and can make similar precursors' binding differ by over 2 eV. The precursor's carbon has no sink in the model's main runs, so any that stays shuts the face, and limits the growth by assumption. A lack of deposition by the precursor alone, or a window's upper end, is therefore no sign that it's stable. In the other limit, if its carbon can also become graphite with no barrier, which may be too easy, the precursor alone first goes on depositing at 450 °C in rev-vdW-DF2. Only bare C atoms and chains become graphite, so any other fragments can jam the face, and delay that by over 100 K.", "RPBE": 598.0}, {"member": "IrH(CO)4", "note": "None up to 923 K in rev-vdW-DF2, r²SCAN+rVV10, optB88-vdW and RPBE. The precursor's carbon has no sink in the model's main runs, so any that stays shuts the face, and limits the growth by assumption. A lack of deposition by the precursor alone, or a window's upper end, is therefore no sign that it's stable. In the other limit, if its carbon can also become graphite with no barrier, which may be too easy, the precursor alone first goes on depositing at 75 °C in rev-vdW-DF2. Only bare C atoms and chains become graphite, so any other fragments can jam the face, and delay that by over 100 K."}]}, {"quantity": "the lowest temperature at which the precursor by itself goes on depositing if its carbon can also become graphite with no barrier, in K", "methods_and_checks": ["Our own mean-field simulations of thermal ALD on one face of the film, every 25 °C from 50 to 650 °C, with rate constants from plane-wave DFT: rev-vdW-DF2's structures and vibrations, and each functional's single points. Doses are 10 Pa of the precursor for 2 s and 100 Pa of each co-reactant for 10 s. optB88-vdW is close kin to rev-vdW-DF2, and RPBE has no dispersion, which can give a molecule a false barrier to landing. The model has only the film's own surface and buries free carbon only where a quantity says so, so it can miss the decomposition that ends a real window. It assumes that by-products never return, so that an uphill cycle can run, that a dose of Si or B limits itself, and that just one layer of a compound film can react in a cycle, and mixes freely. It also assumes that H and a co-reactant's own species don't crowd the precursor's, though in DFT's layers they do. Many windows rest on that, so a note gives rev-vdW-DF2's value with shared crowding where it differs. Each cycle has its own list of steps, whose choice can change a carbon-bearing precursor's growth hundreds of times, and decide whether there is any. A full layer can jam, since a step's products need their whole size in it, which can give a false lack of growth. Growth can be very sensitive to those sizes: making one residue 7% smaller cut one cycle's a hundredfold, and giving fragments that differ only in H their own sizes, in place of one, moved some onsets by over 200 K, in several functionals alike. Growth counts as the film's where it's near its composition, the precursor doesn't go on depositing with its residues, and no one foreign solid stays favoured, with over one atom a nm² of its foreign elements on the face, through all the doses (in unlimited growth, the precursor's) of the last cycle, or of most of the last ones where they swing. One usually is after some dose, so a real film may be impure. Growth doesn't count as self-limited where a longer dose of the precursor, or of a co-reactant with Al or Zn, was found to raise the deposit steeply, to several layers. All four functionals put every checked deposition from a halide, a carbonyl or RuO4 too far uphill, by about half of its enthalpy's mean size, so a lack of growth, or etching, may be false even where they agree. This model missed our pass mark against published processes (70% of each outcome right, and temperatures within 50 K, better than guessing their median and 75% in order). So did an earlier version, whose cases guided its changes. It ran at its own doses, on flat faces, and is fitted to no case, but wasn't built blind to any. Growth counted, self-limited or not, at any temperature that the paper tried, unless one foreign solid stayed favoured. The figures are rev-vdW-DF2's. Its new cases are too few for a pass. Of 6 processes that grew the metal, it grew it in 3, but all of those are just old cases with one more dose. In 6 that grew an oxide or a nitride, it grew no metal, but nothing else either. For 7 precursors, its temperatures of decomposition were a mean 219 K from the published ones (42% of the absolute temperature; +162 K with its sign), or 120 K (23%; +40 K) if their carbon can become graphite, against 85 K for guessing their median. Many of the published ones are only upper bounds, and one is disputed. On the old cases, which are no test of the changes, it grew the metal in 19 of the 24 that did (RPBE in 4, and rev-vdW-DF2 in 2 if every adsorbate crowds every other), and wrongly in 3 of the 11 that didn't. It was off by 78 K (16%; +58 K) in 18 lowest reported temperatures of growth, against 47 K for guessing, and by 267 K (50%; +255 K) in 8 of decomposition, or 126 K (24%; +37 K) with graphite, against 86 K. Temperatures outside 50 to 650 °C count as those ends, and without graphite 9 of the 15 precursors didn't decompose below 650 °C. Most of the processes that grew the metal burn the ligands of Ru, Rh or Ir, and none confirms the model's growth from a chloride, or of a silicide or an aluminide. The model also missed our pass mark on published processes for Co, Cu, Ni, Pt, W and four nitrides, with no silicide or aluminide among them. They were listed beforehand, but the model was then changed after runs on closely related cycles, and a few weren't calculated. In rev-vdW-DF2 it grew the metal in 13 of 15 that did (7 if every adsorbate crowds every other, and 4 in RPBE), though two of those were only a Cu precursor's own decomposition. The count stayed at 13 until more of nitrogen's steps were added, which made it 14, but that came after these results had been seen, so the gain is no test. It grew the metal in just 2 of 12 more that had been set aside as poorer tests. It grew a conducting nitride in 2 of 10 that did, and only from 450 °C. Of 28 that gave an oxide, another nitride or nothing, it wrongly grew the conductor in 11 (4 with that crowding), and nothing in 14. With O₂ or O₃ as the only co-reactant, all 12 processes of Co, Cu, Ni and W really gave oxides, but it gave the metal in 7. It was off by a mean 122 K (23% of the absolute temperature; +89 K with its sign) in 11 lowest reported temperatures of growth, most of all on the nitrides, against 79 K for guessing their median. In 11 temperatures of decomposition, many only bounds and none on Cu or Ni, it was off by 264 K (51%; +264 K), or 135 K (26%; +84 K) with graphite, against 66 K. Those figures count as 650 °C the 2 that didn't grow below that, and the 7 that didn't decompose (1 with graphite)."], "members": [{"member": "Ir(C2H4)2(acac)", "note": "No temperature can be given in RPBE. With shared crowding, 448 K. The precursor's carbon has no sink in the model's main runs, so any that stays shuts the face, and limits the growth by assumption. A lack of deposition by the precursor alone, or a window's upper end, is therefore no sign that it's stable. In the other limit, if its carbon can also become graphite with no barrier, which may be too easy, the precursor alone first goes on depositing at 150 °C in rev-vdW-DF2. Only bare C atoms and chains become graphite, so any other fragments can jam the face, and delay that by over 100 K.", "rev-vdW-DF2": 423.0, "r²SCAN+rVV10": 473.0, "optB88-vdW": 423.0}, {"member": "Ir(C2H4)2Cp", "note": "No temperature can be given in RPBE. The precursor's carbon has no sink in the model's main runs, so any that stays shuts the face, and limits the growth by assumption. A lack of deposition by the precursor alone, or a window's upper end, is therefore no sign that it's stable. In the other limit, if its carbon can also become graphite with no barrier, which may be too easy, the precursor alone first goes on depositing at 400 °C in rev-vdW-DF2. Only bare C atoms and chains become graphite, so any other fragments can jam the face, and delay that by over 100 K.", "rev-vdW-DF2": 673.0, "r²SCAN+rVV10": 698.0, "optB88-vdW": 673.0}, {"member": "Ir(CH2CHCH2)(CO)3", "note": "With shared crowding, 373 K. The precursor's carbon has no sink in the model's main runs, so any that stays shuts the face, and limits the growth by assumption. A lack of deposition by the precursor alone, or a window's upper end, is therefore no sign that it's stable. In the other limit, if its carbon can also become graphite with no barrier, which may be too easy, the precursor alone first goes on depositing at 75 °C in rev-vdW-DF2. Only bare C atoms and chains become graphite, so any other fragments can jam the face, and delay that by over 100 K.", "rev-vdW-DF2": 348.0, "r²SCAN+rVV10": 373.0, "optB88-vdW": 348.0, "RPBE": 473.0}, {"member": "Ir(CH2CHCH2)3", "note": "No temperature can be given in RPBE. As the precursor lands, a ligand already lets go of much of its hold on the metal, so its binding includes that, and its first barriers aren't those of the whole molecule. Whether a search finds such a form is partly chance, and can make similar precursors' binding differ by over 2 eV. The precursor's carbon has no sink in the model's main runs, so any that stays shuts the face, and limits the growth by assumption. A lack of deposition by the precursor alone, or a window's upper end, is therefore no sign that it's stable. In the other limit, if its carbon can also become graphite with no barrier, which may be too easy, the precursor alone first goes on depositing at 200 °C in rev-vdW-DF2. Only bare C atoms and chains become graphite, so any other fragments can jam the face, and delay that by over 100 K.", "rev-vdW-DF2": 473.0, "r²SCAN+rVV10": 523.0, "optB88-vdW": 473.0}, {"member": "Ir(CH2CHCHCH2)Cp", "note": "No temperature can be given in RPBE. With shared crowding, 723 K. The precursor's carbon has no sink in the model's main runs, so any that stays shuts the face, and limits the growth by assumption. A lack of deposition by the precursor alone, or a window's upper end, is therefore no sign that it's stable. In the other limit, if its carbon can also become graphite with no barrier, which may be too easy, the precursor alone first goes on depositing at 475 °C in rev-vdW-DF2. Only bare C atoms and chains become graphite, so any other fragments can jam the face, and delay that by over 100 K.", "rev-vdW-DF2": 748.0, "r²SCAN+rVV10": 773.0, "optB88-vdW": 748.0}, {"member": "Ir(EtCp)(CO)2", "note": "With shared crowding, 373 K. At 550 to 575 °C in rev-vdW-DF2 the deposit rises in step with the precursor's dose, though the precursor alone deposits almost nothing. That run has only the shared steps, and may crowd the precursor's own O, N or Si differently, so either result may be false. As the precursor lands, a ligand already lets go of much of its hold on the metal, so its binding includes that, and its first barriers aren't those of the whole molecule. Whether a search finds such a form is partly chance, and can make similar precursors' binding differ by over 2 eV. The precursor's carbon has no sink in the model's main runs, so any that stays shuts the face, and limits the growth by assumption. A lack of deposition by the precursor alone, or a window's upper end, is therefore no sign that it's stable. In the other limit, if its carbon can also become graphite with no barrier, which may be too easy, the precursor alone first goes on depositing at 225 °C in rev-vdW-DF2. Only bare C atoms and chains become graphite, so any other fragments can jam the face, and delay that by over 100 K.", "rev-vdW-DF2": 498.0, "r²SCAN+rVV10": 573.0, "optB88-vdW": 473.0, "RPBE": 598.0}, {"member": "Ir(EtCp)(chd)", "note": "No temperature can be given in RPBE. The precursor's carbon has no sink in the model's main runs, so any that stays shuts the face, and limits the growth by assumption. A lack of deposition by the precursor alone, or a window's upper end, is therefore no sign that it's stable. In the other limit, if its carbon can also become graphite with no barrier, which may be too easy, the precursor alone first goes on depositing at 350 °C in rev-vdW-DF2. Only bare C atoms and chains become graphite, so any other fragments can jam the face, and delay that by over 100 K.", "rev-vdW-DF2": 623.0, "r²SCAN+rVV10": 673.0, "optB88-vdW": 623.0}, {"member": "Ir(EtCp)(cod)", "note": "No temperature can be given in RPBE. The precursor's carbon has no sink in the model's main runs, so any that stays shuts the face, and limits the growth by assumption. A lack of deposition by the precursor alone, or a window's upper end, is therefore no sign that it's stable. In the other limit, if its carbon can also become graphite with no barrier, which may be too easy, the precursor alone first goes on depositing at 350 °C in rev-vdW-DF2. Only bare C atoms and chains become graphite, so any other fragments can jam the face, and delay that by over 100 K.", "rev-vdW-DF2": 623.0, "r²SCAN+rVV10": 698.0, "optB88-vdW": 623.0}, {"member": "Ir(Me-amd)(CO)2", "note": "With shared crowding, 398 K. The precursor's carbon has no sink in the model's main runs, so any that stays shuts the face, and limits the growth by assumption. A lack of deposition by the precursor alone, or a window's upper end, is therefore no sign that it's stable. In the other limit, if its carbon can also become graphite with no barrier, which may be too easy, the precursor alone first goes on depositing at 175 °C in rev-vdW-DF2. Only bare C atoms and chains become graphite, so any other fragments can jam the face, and delay that by over 100 K.", "rev-vdW-DF2": 448.0, "r²SCAN+rVV10": 498.0, "optB88-vdW": 448.0, "RPBE": 473.0}, {"member": "Ir(MeCp)(chd)", "note": "No temperature can be given in RPBE. With shared crowding, 673 K. The precursor's carbon has no sink in the model's main runs, so any that stays shuts the face, and limits the growth by assumption. A lack of deposition by the precursor alone, or a window's upper end, is therefore no sign that it's stable. In the other limit, if its carbon can also become graphite with no barrier, which may be too easy, the precursor alone first goes on depositing at 425 °C in rev-vdW-DF2. Only bare C atoms and chains become graphite, so any other fragments can jam the face, and delay that by over 100 K.", "rev-vdW-DF2": 698.0, "r²SCAN+rVV10": 748.0, "optB88-vdW": 673.0}, {"member": "Ir(MeCp)(cod)", "note": "No temperature can be given in RPBE. With shared crowding, 648 K. The precursor's carbon has no sink in the model's main runs, so any that stays shuts the face, and limits the growth by assumption. A lack of deposition by the precursor alone, or a window's upper end, is therefore no sign that it's stable. In the other limit, if its carbon can also become graphite with no barrier, which may be too easy, the precursor alone first goes on depositing at 400 °C in rev-vdW-DF2. Only bare C atoms and chains become graphite, so any other fragments can jam the face, and delay that by over 100 K.", "rev-vdW-DF2": 673.0, "r²SCAN+rVV10": 673.0, "optB88-vdW": 773.0}, {"member": "Ir(acac)(CO)2", "note": "The precursor's carbon has no sink in the model's main runs, so any that stays shuts the face, and limits the growth by assumption. A lack of deposition by the precursor alone, or a window's upper end, is therefore no sign that it's stable. In the other limit, if its carbon can also become graphite with no barrier, which may be too easy, the precursor alone first goes on depositing at 175 °C in rev-vdW-DF2. Only bare C atoms and chains become graphite, so any other fragments can jam the face, and delay that by over 100 K.", "rev-vdW-DF2": 448.0, "r²SCAN+rVV10": 473.0, "optB88-vdW": 448.0, "RPBE": 523.0}, {"member": "Ir(acac)3", "note": "No temperature can be given in RPBE. The precursor's carbon has no sink in the model's main runs, so any that stays shuts the face, and limits the growth by assumption. A lack of deposition by the precursor alone, or a window's upper end, is therefore no sign that it's stable. In the other limit, if its carbon can also become graphite with no barrier, which may be too easy, the precursor alone first goes on depositing at 225 °C in rev-vdW-DF2. Only bare C atoms and chains become graphite, so any other fragments can jam the face, and delay that by over 100 K.", "rev-vdW-DF2": 498.0, "r²SCAN+rVV10": 548.0, "optB88-vdW": 498.0}, {"member": "Ir(cod)Cp", "note": "No temperature can be given in RPBE. With shared crowding, 698 K. The precursor's carbon has no sink in the model's main runs, so any that stays shuts the face, and limits the growth by assumption. A lack of deposition by the precursor alone, or a window's upper end, is therefore no sign that it's stable. In the other limit, if its carbon can also become graphite with no barrier, which may be too easy, the precursor alone first goes on depositing at 450 °C in rev-vdW-DF2. Only bare C atoms and chains become graphite, so any other fragments can jam the face, and delay that by over 100 K.", "rev-vdW-DF2": 723.0, "r²SCAN+rVV10": 773.0, "optB88-vdW": 748.0}, {"member": "Ir(hfac)(CO)2", "note": "No temperature can be given in rev-vdW-DF2, r²SCAN+rVV10, optB88-vdW and RPBE. The precursor's carbon has no sink in the model's main runs, so any that stays shuts the face, and limits the growth by assumption. A lack of deposition by the precursor alone, or a window's upper end, is therefore no sign that it's stable. In the other limit, if its carbon can also become graphite with no barrier, which may be too easy, the precursor alone still stops up to 650 °C in rev-vdW-DF2. Other residues, or fragments that don't reach bare C, can still shut the face, so that is no sign of stability either."}, {"member": "IrCl(CO)3", "note": "The precursor's carbon has no sink in the model's main runs, so any that stays shuts the face, and limits the growth by assumption. A lack of deposition by the precursor alone, or a window's upper end, is therefore no sign that it's stable. In the other limit, if its carbon can also become graphite with no barrier, which may be too easy, the precursor alone first goes on depositing at 200 °C in rev-vdW-DF2. Only bare C atoms and chains become graphite, so any other fragments can jam the face, and delay that by over 100 K. IrCl3 (which is assumed to be as volatile as IrI3) leaves as fast as its vapour pressure in the model allows at 525 to 600 °C in rev-vdW-DF2; 575 to 650 °C in r²SCAN+rVV10; 550 to 650 °C in optB88-vdW. That rate is an upper bound, and the pressure can be several powers of ten off, so any etching, onset or end of growth there is unsure.", "rev-vdW-DF2": 473.0, "r²SCAN+rVV10": 523.0, "optB88-vdW": 498.0, "RPBE": 498.0}, {"member": "IrCp(CO)2", "note": "As the precursor lands, a ligand already lets go of much of its hold on the metal, so its binding includes that, and its first barriers aren't those of the whole molecule. Whether a search finds such a form is partly chance, and can make similar precursors' binding differ by over 2 eV. The precursor's carbon has no sink in the model's main runs, so any that stays shuts the face, and limits the growth by assumption. A lack of deposition by the precursor alone, or a window's upper end, is therefore no sign that it's stable. In the other limit, if its carbon can also become graphite with no barrier, which may be too easy, the precursor alone first goes on depositing at 450 °C in rev-vdW-DF2. Only bare C atoms and chains become graphite, so any other fragments can jam the face, and delay that by over 100 K.", "rev-vdW-DF2": 723.0, "r²SCAN+rVV10": 748.0, "optB88-vdW": 723.0, "RPBE": 673.0}, {"member": "IrH(CO)4", "note": "With shared crowding, 373 K. The precursor's carbon has no sink in the model's main runs, so any that stays shuts the face, and limits the growth by assumption. A lack of deposition by the precursor alone, or a window's upper end, is therefore no sign that it's stable. In the other limit, if its carbon can also become graphite with no barrier, which may be too easy, the precursor alone first goes on depositing at 75 °C in rev-vdW-DF2. Only bare C atoms and chains become graphite, so any other fragments can jam the face, and delay that by over 100 K.", "rev-vdW-DF2": 348.0, "r²SCAN+rVV10": 373.0, "optB88-vdW": 348.0, "RPBE": 348.0}], "agreement": {"margin": 25.0, "all methods but RPBE": {"on_each_member's_sign": {"agree": 17, "disagree": 0}, "on_each_pair's_order": {"agree": 103, "disagree": 2, "too_close_to_tell": 31}}, "all methods": {"on_each_member's_sign": {"agree": 17, "disagree": 0}, "on_each_pair's_order": {"agree": 101, "disagree": 2, "too_close_to_tell": 33}}, "r²SCAN+rVV10 against rev-vdW-DF2": {"on_each_member's_sign": {"agree": 17, "disagree": 0}, "on_each_pair's_order": {"agree": 108, "disagree": 0, "too_close_to_tell": 28}, "mean_difference": 41.2, "mean_absolute_difference_as_percent_of_the_mean_size": 7.4, "mean_absolute_difference_in_changes_between_members_as_percent_of_their_mean_size": 13.4}, "optB88-vdW against rev-vdW-DF2": {"on_each_member's_sign": {"agree": 17, "disagree": 0}, "on_each_pair's_order": {"agree": 108, "disagree": 1, "too_close_to_tell": 27}, "mean_difference": 5.88, "mean_absolute_difference_as_percent_of_the_mean_size": 2.1, "mean_absolute_difference_in_changes_between_members_as_percent_of_their_mean_size": 13.9}, "RPBE against rev-vdW-DF2": {"on_each_member's_sign": {"agree": 7, "disagree": 0}, "on_each_pair's_order": {"agree": 14, "disagree": 0, "too_close_to_tell": 7}, "mean_difference": 42.9, "mean_absolute_difference_as_percent_of_the_mean_size": 12.2, "mean_absolute_difference_in_changes_between_members_as_percent_of_their_mean_size": 53.4}}}, {"quantity": "the width of the film's window of self-limited growth up to 400 °C, in K (25 for each temperature in it)", "methods_and_checks": ["Our own mean-field simulations of thermal ALD on one face of the film, every 25 °C from 50 to 650 °C, with rate constants from plane-wave DFT: rev-vdW-DF2's structures and vibrations, and each functional's single points. Doses are 10 Pa of the precursor for 2 s and 100 Pa of each co-reactant for 10 s. optB88-vdW is close kin to rev-vdW-DF2, and RPBE has no dispersion, which can give a molecule a false barrier to landing. The model has only the film's own surface and buries free carbon only where a quantity says so, so it can miss the decomposition that ends a real window. It assumes that by-products never return, so that an uphill cycle can run, that a dose of Si or B limits itself, and that just one layer of a compound film can react in a cycle, and mixes freely. It also assumes that H and a co-reactant's own species don't crowd the precursor's, though in DFT's layers they do. Many windows rest on that, so a note gives rev-vdW-DF2's value with shared crowding where it differs. Each cycle has its own list of steps, whose choice can change a carbon-bearing precursor's growth hundreds of times, and decide whether there is any. A full layer can jam, since a step's products need their whole size in it, which can give a false lack of growth. Growth can be very sensitive to those sizes: making one residue 7% smaller cut one cycle's a hundredfold, and giving fragments that differ only in H their own sizes, in place of one, moved some onsets by over 200 K, in several functionals alike. Growth counts as the film's where it's near its composition, the precursor doesn't go on depositing with its residues, and no one foreign solid stays favoured, with over one atom a nm² of its foreign elements on the face, through all the doses (in unlimited growth, the precursor's) of the last cycle, or of most of the last ones where they swing. One usually is after some dose, so a real film may be impure. Growth doesn't count as self-limited where a longer dose of the precursor, or of a co-reactant with Al or Zn, was found to raise the deposit steeply, to several layers. All four functionals put every checked deposition from a halide, a carbonyl or RuO4 too far uphill, by about half of its enthalpy's mean size, so a lack of growth, or etching, may be false even where they agree. This model missed our pass mark against published processes (70% of each outcome right, and temperatures within 50 K, better than guessing their median and 75% in order). So did an earlier version, whose cases guided its changes. It ran at its own doses, on flat faces, and is fitted to no case, but wasn't built blind to any. Growth counted, self-limited or not, at any temperature that the paper tried, unless one foreign solid stayed favoured. The figures are rev-vdW-DF2's. Its new cases are too few for a pass. Of 6 processes that grew the metal, it grew it in 3, but all of those are just old cases with one more dose. In 6 that grew an oxide or a nitride, it grew no metal, but nothing else either. For 7 precursors, its temperatures of decomposition were a mean 219 K from the published ones (42% of the absolute temperature; +162 K with its sign), or 120 K (23%; +40 K) if their carbon can become graphite, against 85 K for guessing their median. Many of the published ones are only upper bounds, and one is disputed. On the old cases, which are no test of the changes, it grew the metal in 19 of the 24 that did (RPBE in 4, and rev-vdW-DF2 in 2 if every adsorbate crowds every other), and wrongly in 3 of the 11 that didn't. It was off by 78 K (16%; +58 K) in 18 lowest reported temperatures of growth, against 47 K for guessing, and by 267 K (50%; +255 K) in 8 of decomposition, or 126 K (24%; +37 K) with graphite, against 86 K. Temperatures outside 50 to 650 °C count as those ends, and without graphite 9 of the 15 precursors didn't decompose below 650 °C. Most of the processes that grew the metal burn the ligands of Ru, Rh or Ir, and none confirms the model's growth from a chloride, or of a silicide or an aluminide. The model also missed our pass mark on published processes for Co, Cu, Ni, Pt, W and four nitrides, with no silicide or aluminide among them. They were listed beforehand, but the model was then changed after runs on closely related cycles, and a few weren't calculated. In rev-vdW-DF2 it grew the metal in 13 of 15 that did (7 if every adsorbate crowds every other, and 4 in RPBE), though two of those were only a Cu precursor's own decomposition. The count stayed at 13 until more of nitrogen's steps were added, which made it 14, but that came after these results had been seen, so the gain is no test. It grew the metal in just 2 of 12 more that had been set aside as poorer tests. It grew a conducting nitride in 2 of 10 that did, and only from 450 °C. Of 28 that gave an oxide, another nitride or nothing, it wrongly grew the conductor in 11 (4 with that crowding), and nothing in 14. With O₂ or O₃ as the only co-reactant, all 12 processes of Co, Cu, Ni and W really gave oxides, but it gave the metal in 7. It was off by a mean 122 K (23% of the absolute temperature; +89 K with its sign) in 11 lowest reported temperatures of growth, most of all on the nitrides, against 79 K for guessing their median. In 11 temperatures of decomposition, many only bounds and none on Cu or Ni, it was off by 264 K (51%; +264 K), or 135 K (26%; +84 K) with graphite, against 66 K. Those figures count as 650 °C the 2 that didn't grow below that, and the 7 that didn't decompose (1 with graphite)."], "members": [{"member": "Ir(C2H4)2(acac)", "note": "The precursor's carbon has no sink in the model's main runs, so any that stays shuts the face, and limits the growth by assumption. A lack of deposition by the precursor alone, or a window's upper end, is therefore no sign that it's stable. In the other limit, if its carbon can also become graphite with no barrier, which may be too easy, the precursor alone first goes on depositing at 150 °C in rev-vdW-DF2. Only bare C atoms and chains become graphite, so any other fragments can jam the face, and delay that by over 100 K.", "rev-vdW-DF2": 0.0, "r²SCAN+rVV10": 0.0, "optB88-vdW": 0.0, "RPBE": 0.0}, {"member": "Ir(C2H4)2Cp", "note": "The precursor's carbon has no sink in the model's main runs, so any that stays shuts the face, and limits the growth by assumption. A lack of deposition by the precursor alone, or a window's upper end, is therefore no sign that it's stable. In the other limit, if its carbon can also become graphite with no barrier, which may be too easy, the precursor alone first goes on depositing at 400 °C in rev-vdW-DF2. Only bare C atoms and chains become graphite, so any other fragments can jam the face, and delay that by over 100 K.", "rev-vdW-DF2": 0.0, "r²SCAN+rVV10": 0.0, "optB88-vdW": 0.0, "RPBE": 0.0}, {"member": "Ir(CH2CHCH2)(CO)3", "note": "The precursor's carbon has no sink in the model's main runs, so any that stays shuts the face, and limits the growth by assumption. A lack of deposition by the precursor alone, or a window's upper end, is therefore no sign that it's stable. In the other limit, if its carbon can also become graphite with no barrier, which may be too easy, the precursor alone first goes on depositing at 75 °C in rev-vdW-DF2. Only bare C atoms and chains become graphite, so any other fragments can jam the face, and delay that by over 100 K. ", "rev-vdW-DF2": 0.0, "r²SCAN+rVV10": 0.0, "optB88-vdW": 0.0, "RPBE": 0.0}, {"member": "Ir(CH2CHCH2)3", "note": "As the precursor lands, a ligand already lets go of much of its hold on the metal, so its binding includes that, and its first barriers aren't those of the whole molecule. Whether a search finds such a form is partly chance, and can make similar precursors' binding differ by over 2 eV. The precursor's carbon has no sink in the model's main runs, so any that stays shuts the face, and limits the growth by assumption. A lack of deposition by the precursor alone, or a window's upper end, is therefore no sign that it's stable. In the other limit, if its carbon can also become graphite with no barrier, which may be too easy, the precursor alone first goes on depositing at 200 °C in rev-vdW-DF2. Only bare C atoms and chains become graphite, so any other fragments can jam the face, and delay that by over 100 K.", "rev-vdW-DF2": 0.0, "r²SCAN+rVV10": 0.0, "optB88-vdW": 0.0, "RPBE": 0.0}, {"member": "Ir(CH2CHCHCH2)Cp", "note": "The precursor's carbon has no sink in the model's main runs, so any that stays shuts the face, and limits the growth by assumption. A lack of deposition by the precursor alone, or a window's upper end, is therefore no sign that it's stable. In the other limit, if its carbon can also become graphite with no barrier, which may be too easy, the precursor alone first goes on depositing at 475 °C in rev-vdW-DF2. Only bare C atoms and chains become graphite, so any other fragments can jam the face, and delay that by over 100 K.", "rev-vdW-DF2": 0.0, "r²SCAN+rVV10": 0.0, "optB88-vdW": 0.0, "RPBE": 0.0}, {"member": "Ir(EtCp)(CO)2", "note": "At 550 to 575 °C in rev-vdW-DF2 the deposit rises in step with the precursor's dose, though the precursor alone deposits almost nothing. That run has only the shared steps, and may crowd the precursor's own O, N or Si differently, so either result may be false. As the precursor lands, a ligand already lets go of much of its hold on the metal, so its binding includes that, and its first barriers aren't those of the whole molecule. Whether a search finds such a form is partly chance, and can make similar precursors' binding differ by over 2 eV. The precursor's carbon has no sink in the model's main runs, so any that stays shuts the face, and limits the growth by assumption. A lack of deposition by the precursor alone, or a window's upper end, is therefore no sign that it's stable. In the other limit, if its carbon can also become graphite with no barrier, which may be too easy, the precursor alone first goes on depositing at 225 °C in rev-vdW-DF2. Only bare C atoms and chains become graphite, so any other fragments can jam the face, and delay that by over 100 K. Growth counts as self-limited at 300 to 325 and 525 °C in rev-vdW-DF2; 325 to 350 °C in optB88-vdW, though it's unlimited at a lower temperature. Only thresholds tell the two apart, so it may still rise in step with the dose. ", "rev-vdW-DF2": 0.0, "r²SCAN+rVV10": 0.0, "optB88-vdW": 0.0, "RPBE": 0.0}, {"member": "Ir(EtCp)(chd)", "note": "The precursor's carbon has no sink in the model's main runs, so any that stays shuts the face, and limits the growth by assumption. A lack of deposition by the precursor alone, or a window's upper end, is therefore no sign that it's stable. In the other limit, if its carbon can also become graphite with no barrier, which may be too easy, the precursor alone first goes on depositing at 350 °C in rev-vdW-DF2. Only bare C atoms and chains become graphite, so any other fragments can jam the face, and delay that by over 100 K.", "rev-vdW-DF2": 0.0, "r²SCAN+rVV10": 0.0, "optB88-vdW": 0.0, "RPBE": 0.0}, {"member": "Ir(EtCp)(cod)", "note": "The precursor's carbon has no sink in the model's main runs, so any that stays shuts the face, and limits the growth by assumption. A lack of deposition by the precursor alone, or a window's upper end, is therefore no sign that it's stable. In the other limit, if its carbon can also become graphite with no barrier, which may be too easy, the precursor alone first goes on depositing at 350 °C in rev-vdW-DF2. Only bare C atoms and chains become graphite, so any other fragments can jam the face, and delay that by over 100 K.", "rev-vdW-DF2": 0.0, "r²SCAN+rVV10": 0.0, "optB88-vdW": 0.0, "RPBE": 0.0}, {"member": "Ir(Me-amd)(CO)2", "note": "The precursor's carbon has no sink in the model's main runs, so any that stays shuts the face, and limits the growth by assumption. A lack of deposition by the precursor alone, or a window's upper end, is therefore no sign that it's stable. In the other limit, if its carbon can also become graphite with no barrier, which may be too easy, the precursor alone first goes on depositing at 175 °C in rev-vdW-DF2. Only bare C atoms and chains become graphite, so any other fragments can jam the face, and delay that by over 100 K.", "rev-vdW-DF2": 0.0, "r²SCAN+rVV10": 0.0, "optB88-vdW": 0.0, "RPBE": 0.0}, {"member": "Ir(MeCp)(chd)", "note": "The precursor's carbon has no sink in the model's main runs, so any that stays shuts the face, and limits the growth by assumption. A lack of deposition by the precursor alone, or a window's upper end, is therefore no sign that it's stable. In the other limit, if its carbon can also become graphite with no barrier, which may be too easy, the precursor alone first goes on depositing at 425 °C in rev-vdW-DF2. Only bare C atoms and chains become graphite, so any other fragments can jam the face, and delay that by over 100 K.", "rev-vdW-DF2": 0.0, "r²SCAN+rVV10": 0.0, "optB88-vdW": 0.0, "RPBE": 0.0}, {"member": "Ir(MeCp)(cod)", "note": "The precursor's carbon has no sink in the model's main runs, so any that stays shuts the face, and limits the growth by assumption. A lack of deposition by the precursor alone, or a window's upper end, is therefore no sign that it's stable. In the other limit, if its carbon can also become graphite with no barrier, which may be too easy, the precursor alone first goes on depositing at 400 °C in rev-vdW-DF2. Only bare C atoms and chains become graphite, so any other fragments can jam the face, and delay that by over 100 K.", "rev-vdW-DF2": 0.0, "r²SCAN+rVV10": 0.0, "optB88-vdW": 0.0, "RPBE": 0.0}, {"member": "Ir(acac)(CO)2", "note": "The precursor's carbon has no sink in the model's main runs, so any that stays shuts the face, and limits the growth by assumption. A lack of deposition by the precursor alone, or a window's upper end, is therefore no sign that it's stable. In the other limit, if its carbon can also become graphite with no barrier, which may be too easy, the precursor alone first goes on depositing at 175 °C in rev-vdW-DF2. Only bare C atoms and chains become graphite, so any other fragments can jam the face, and delay that by over 100 K.", "rev-vdW-DF2": 0.0, "r²SCAN+rVV10": 0.0, "optB88-vdW": 0.0, "RPBE": 0.0}, {"member": "Ir(acac)3", "note": "The precursor's carbon has no sink in the model's main runs, so any that stays shuts the face, and limits the growth by assumption. A lack of deposition by the precursor alone, or a window's upper end, is therefore no sign that it's stable. In the other limit, if its carbon can also become graphite with no barrier, which may be too easy, the precursor alone first goes on depositing at 225 °C in rev-vdW-DF2. Only bare C atoms and chains become graphite, so any other fragments can jam the face, and delay that by over 100 K.", "rev-vdW-DF2": 0.0, "r²SCAN+rVV10": 0.0, "optB88-vdW": 0.0, "RPBE": 0.0}, {"member": "Ir(cod)Cp", "note": "The precursor's carbon has no sink in the model's main runs, so any that stays shuts the face, and limits the growth by assumption. A lack of deposition by the precursor alone, or a window's upper end, is therefore no sign that it's stable. In the other limit, if its carbon can also become graphite with no barrier, which may be too easy, the precursor alone first goes on depositing at 450 °C in rev-vdW-DF2. Only bare C atoms and chains become graphite, so any other fragments can jam the face, and delay that by over 100 K.", "rev-vdW-DF2": 0.0, "r²SCAN+rVV10": 0.0, "optB88-vdW": 0.0, "RPBE": 0.0}, {"member": "Ir(hfac)(CO)2", "note": "The precursor's carbon has no sink in the model's main runs, so any that stays shuts the face, and limits the growth by assumption. A lack of deposition by the precursor alone, or a window's upper end, is therefore no sign that it's stable. In the other limit, if its carbon can also become graphite with no barrier, which may be too easy, the precursor alone still stops up to 650 °C in rev-vdW-DF2. Other residues, or fragments that don't reach bare C, can still shut the face, so that is no sign of stability either.", "rev-vdW-DF2": 0.0, "r²SCAN+rVV10": 0.0, "optB88-vdW": 0.0, "RPBE": 0.0}, {"member": "IrCl(CO)3", "note": "The precursor's carbon has no sink in the model's main runs, so any that stays shuts the face, and limits the growth by assumption. A lack of deposition by the precursor alone, or a window's upper end, is therefore no sign that it's stable. In the other limit, if its carbon can also become graphite with no barrier, which may be too easy, the precursor alone first goes on depositing at 200 °C in rev-vdW-DF2. Only bare C atoms and chains become graphite, so any other fragments can jam the face, and delay that by over 100 K. IrCl3 (which is assumed to be as volatile as IrI3) leaves as fast as its vapour pressure in the model allows at 525 to 625 °C in rev-vdW-DF2; 575 to 650 °C in r²SCAN+rVV10; 550 to 650 °C in optB88-vdW. That rate is an upper bound, and the pressure can be several powers of ten off, so any etching, onset or end of growth there is unsure. At 200 to 250 °C in rev-vdW-DF2; 250 to 300 °C in r²SCAN+rVV10; 200 to 250 °C in optB88-vdW the face grows under a layer of IrCl3*, whose volatility is assumed and whose size is rough, so that growth may be false.", "rev-vdW-DF2": 0.0, "r²SCAN+rVV10": 0.0, "optB88-vdW": 0.0, "RPBE": 0.0}, {"member": "IrCl3", "note": "In rev-vdW-DF2, if it is as volatile as IrI3, IrCl3's dose is over 10,000 times its vapour pressure at 50 to 600 °C, so it would probably just condense there. The model doesn't let it, so any growth there may be false.", "rev-vdW-DF2": 0.0, "r²SCAN+rVV10": 0.0, "optB88-vdW": 0.0, "RPBE": 0.0}, {"member": "IrCp(CO)2", "note": "As the precursor lands, a ligand already lets go of much of its hold on the metal, so its binding includes that, and its first barriers aren't those of the whole molecule. Whether a search finds such a form is partly chance, and can make similar precursors' binding differ by over 2 eV. The precursor's carbon has no sink in the model's main runs, so any that stays shuts the face, and limits the growth by assumption. A lack of deposition by the precursor alone, or a window's upper end, is therefore no sign that it's stable. In the other limit, if its carbon can also become graphite with no barrier, which may be too easy, the precursor alone first goes on depositing at 450 °C in rev-vdW-DF2. Only bare C atoms and chains become graphite, so any other fragments can jam the face, and delay that by over 100 K.", "rev-vdW-DF2": 0.0, "r²SCAN+rVV10": 0.0, "optB88-vdW": 0.0, "RPBE": 0.0}, {"member": "IrF6", "note": "IrF4 leaves as fast as its vapour pressure in the model allows at 50 °C in optB88-vdW. That rate is an upper bound, and the pressure can be several powers of ten off, so any etching, onset or end of growth there is unsure. Up to 400 °C the film is etched as IrF4 in only some functionals (350 to 400 °C in RPBE), so that may be their error. Whether the film grows up to 400 °C in rev-vdW-DF2 is reversed if a metal atom can join or leave the film with one halogen, as at a kink.", "rev-vdW-DF2": 0.0, "r²SCAN+rVV10": 0.0, "optB88-vdW": 0.0, "RPBE": 0.0}, {"member": "IrH(CO)4", "note": "The precursor's carbon has no sink in the model's main runs, so any that stays shuts the face, and limits the growth by assumption. A lack of deposition by the precursor alone, or a window's upper end, is therefore no sign that it's stable. In the other limit, if its carbon can also become graphite with no barrier, which may be too easy, the precursor alone first goes on depositing at 75 °C in rev-vdW-DF2. Only bare C atoms and chains become graphite, so any other fragments can jam the face, and delay that by over 100 K.", "rev-vdW-DF2": 0.0, "r²SCAN+rVV10": 0.0, "optB88-vdW": 0.0, "RPBE": 0.0}, {"member": "IrH(PF3)4", "note": "Growth counts as self-limited at 400 to 425 °C in r²SCAN+rVV10, though it's unlimited at a lower temperature. Only thresholds tell the two apart, so it may still rise in step with the dose.", "rev-vdW-DF2": 0.0, "r²SCAN+rVV10": 0.0, "optB88-vdW": 0.0, "RPBE": 0.0}], "agreement": {"margin": 25.0, "all methods but RPBE": {"on_each_member's_sign": {"agree": 0, "disagree": 0, "too_close_to_tell": 21}, "on_each_pair's_order": {"agree": 0, "disagree": 0, "too_close_to_tell": 210}}, "all methods": {"on_each_member's_sign": {"agree": 0, "disagree": 0, "too_close_to_tell": 21}, "on_each_pair's_order": {"agree": 0, "disagree": 0, "too_close_to_tell": 210}}, "r²SCAN+rVV10 against rev-vdW-DF2": {"on_each_member's_sign": {"agree": 0, "disagree": 0, "too_close_to_tell": 21}, "on_each_pair's_order": {"agree": 0, "disagree": 0, "too_close_to_tell": 210}, "mean_difference": 0.0, "mean_absolute_difference_as_percent_of_the_mean_size": null, "mean_absolute_difference_in_changes_between_members_as_percent_of_their_mean_size": null}, "optB88-vdW against rev-vdW-DF2": {"on_each_member's_sign": {"agree": 0, "disagree": 0, "too_close_to_tell": 21}, "on_each_pair's_order": {"agree": 0, "disagree": 0, "too_close_to_tell": 210}, "mean_difference": 0.0, "mean_absolute_difference_as_percent_of_the_mean_size": null, "mean_absolute_difference_in_changes_between_members_as_percent_of_their_mean_size": null}, "RPBE against rev-vdW-DF2": {"on_each_member's_sign": {"agree": 0, "disagree": 0, "too_close_to_tell": 21}, "on_each_pair's_order": {"agree": 0, "disagree": 0, "too_close_to_tell": 210}, "mean_difference": 0.0, "mean_absolute_difference_as_percent_of_the_mean_size": null, "mean_absolute_difference_in_changes_between_members_as_percent_of_their_mean_size": null}}}]}